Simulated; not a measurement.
{"series": "Adsorption of NHx on bare monoclinic HfO₂(-111)", "what_changes": "the number of H", "about": "These values are gathered from the members' own records, and the series may have further members that aren't given here. A pair of members is compared in the methods that have both. The methods disagree on it if two put it in opposite orders, each by more than any stated margin, and it's otherwise too close to tell if one is within that margin. Signs are counted likewise. A percentage is null where the mean size is within the margin. Agreement between methods doesn't show that they're right.", "quantities": [{"quantity": "adsorption energy, in eV", "methods_and_checks": ["Plane-wave PAW DFT, with one adsorbate in a periodic slab's cell. A learned potential proposed the poses, r²SCAN+rVV10 relaxed the best, and the other functionals took its lowest structure, which they relaxed again on metals and left as it was elsewhere, so another form may be lower in them. Each value is for the lowest structure found in which the adsorbate stays whole, counted from the clean slab and the free adsorbate, and is negative for binding. A member that reacted in every start, or in effect in its lowest structure, is missing. Reactions weren't searched for and no barrier was calculated, so a member with no remark on a lower product may be only metastable too. Members can also differ in their cell, as each one's coverage shows, and unlike surfaces in their slab's thickness and in how fully they're ended."], "members": [{"member": "N", "note": "0.8 per nm²; N bonded to the surface's Hf at 2.07 Å, with 1 Hf–O bond of the slab opened; its class is unchecked against measurements", "r²SCAN+rVV10": -1.96, "rev-vdW-DF2": -2.31, "RPBE-D3": -2.12, "HSE06-D3": -2.05, "ωB97M-V": -1.81}, {"member": "NH", "note": "0.8 per nm²; N bonded to the surface's Hf at 2.25 Å; its class is unchecked against measurements", "r²SCAN+rVV10": -2.38, "rev-vdW-DF2": -2.54, "RPBE-D3": -2.17, "HSE06-D3": -2.41, "ωB97M-V": -2.42}, {"member": "NH2", "note": "0.8 per nm²; N bonded to the surface's Hf at 2.27 Å, hydrogen-bonded; its class is unchecked against measurements", "r²SCAN+rVV10": -1.36, "rev-vdW-DF2": -1.33, "RPBE-D3": -1.18, "HSE06-D3": -1.25, "ωB97M-V": -1.26}, {"member": "NH3", "note": "0.8 per nm²; N bonded to the surface's Hf at 2.35 Å, hydrogen-bonded", "r²SCAN+rVV10": -1.43, "rev-vdW-DF2": -1.29, "RPBE-D3": -1.21, "HSE06-D3": -1.39, "ωB97M-V": -1.44}], "agreement": {"margin": 0.05, "all methods": {"on_each_member's_sign": {"agree": 4, "disagree": 0}, "on_each_pair's_order": {"agree": 4, "disagree": 0, "too_close_to_tell": 2}}, "rev-vdW-DF2 against r²SCAN+rVV10": {"on_each_member's_sign": {"agree": 4, "disagree": 0}, "on_each_pair's_order": {"agree": 5, "disagree": 0, "too_close_to_tell": 1}, "mean_difference": -0.085, "mean_absolute_difference_as_percent_of_the_mean_size": 9.5, "mean_absolute_difference_in_changes_between_members_as_percent_of_their_mean_size": 46.2}, "RPBE-D3 against r²SCAN+rVV10": {"on_each_member's_sign": {"agree": 4, "disagree": 0}, "on_each_pair's_order": {"agree": 4, "disagree": 0, "too_close_to_tell": 2}, "mean_difference": 0.112, "mean_absolute_difference_as_percent_of_the_mean_size": 10.8, "mean_absolute_difference_in_changes_between_members_as_percent_of_their_mean_size": 32.6}, "HSE06-D3 against r²SCAN+rVV10": {"on_each_member's_sign": {"agree": 4, "disagree": 0}, "on_each_pair's_order": {"agree": 6, "disagree": 0}, "mean_difference": 0.0075, "mean_absolute_difference_as_percent_of_the_mean_size": 3.8, "mean_absolute_difference_in_changes_between_members_as_percent_of_their_mean_size": 18.7}, "ωB97M-V against r²SCAN+rVV10": {"on_each_member's_sign": {"agree": 4, "disagree": 0}, "on_each_pair's_order": {"agree": 6, "disagree": 0}, "mean_difference": 0.05, "mean_absolute_difference_as_percent_of_the_mean_size": 4.2, "mean_absolute_difference_in_changes_between_members_as_percent_of_their_mean_size": 18.9}}}]}